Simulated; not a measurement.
{"series": "Selective deposition: HfCp(OMe)₃ [(cyclopentadienyl)trimethoxohafnium] on a layer of each inhibitor on amorphous Si₃N₄ with 4.3 NH₂ and 4.3 NH per nm²", "what_changes": "the inhibitor", "about": "These values are gathered from the members' own records, and the series may have further members that aren't given here. A pair of members is compared in the methods that have both. The methods disagree on it if two put it in opposite orders, each by more than any stated margin, and it's otherwise too close to tell if one is within that margin. Signs are counted likewise. A percentage is null where the mean size is within the margin. Agreement between methods doesn't show that they're right.", "quantities": [{"quantity": "the whole precursor's adsorption energy on the full layer, in eV", "methods_and_checks": ["Plane-wave PAW DFT on slabs in the DFT code. Learned potentials proposed the structures, r²SCAN+rVV10 converged them, and any other method is a single point on those. Energies have no zero-point terms. Each member has the fastest of its searched reactions, by transition-state theory at 250 °C and 10 Pa, so the sort can change along the series. A product can fall back until its by-product leaves, or until a further step uses it up, which is assumed to take a second. An H atom that splits off an arriving molecule on a metal is assumed not to return. The layer is one packing in a small periodic cell, on an ideal slab, and a missing molecule repeats in every cell. A real layer has a range of gaps, and boundaries and dirt, and can spread aside to make room. A co-reactant can also change it, as by hydrolysing a silane's remaining ligands. So these numbers don't say whether a real film grows. No barrier in a layer has been checked against a measurement. Forty cases on layers were searched again, from another seed and with twice the effort. In r²SCAN+rVV10, 76 bound states moved by 0.06 eV on average (5% of the binding), and three were lower by 0.2 to 0.9 eV. 126 reactions' tops moved by 0.15 eV (13% of their mean distance from the gas's level): 12 were lower by 0.2 to 1.3 eV, and 14 higher by 0.2 to 1.0. So the fastest rate at 250 °C moved over a hundredfold on 17 of 75 faces. Both searches share their potentials and their rules for sites, and can miss the same path. These are calculated steps on ideal slabs, and no forecast of whether or where a film grows, even where the methods agree. A rule that we built on such steps called 22 of 50 published cases of selective deposition rightly (44%), where always saying “no selectivity” gets 25."], "members": [{"member": "AcOH [acetic acid]", "r²SCAN+rVV10": -0.83, "rev-vdW-DF2": -0.6, "optB88-vdW": -0.97, "HSE06-D3(BJ)": -0.71, "ωB97M-V": -0.97}, {"member": "Hacac [acetylacetone (enol)]", "r²SCAN+rVV10": -0.87, "rev-vdW-DF2": -0.78, "optB88-vdW": -1.1, "HSE06-D3(BJ)": -0.88, "ωB97M-V": -0.93}], "agreement": {"margin": 0.1, "all methods": {"on_each_member's_sign": {"agree": 2, "disagree": 0}, "on_each_pair's_order": {"agree": 0, "disagree": 0, "too_close_to_tell": 1}}, "rev-vdW-DF2 against r²SCAN+rVV10": {"on_each_member's_sign": {"agree": 2, "disagree": 0}, "on_each_pair's_order": {"agree": 0, "disagree": 0, "too_close_to_tell": 1}, "mean_difference": 0.16, "mean_absolute_difference_as_percent_of_the_mean_size": 18.8, "mean_absolute_difference_in_changes_between_members_as_percent_of_their_mean_size": null}, "optB88-vdW against r²SCAN+rVV10": {"on_each_member's_sign": {"agree": 2, "disagree": 0}, "on_each_pair's_order": {"agree": 0, "disagree": 0, "too_close_to_tell": 1}, "mean_difference": -0.185, "mean_absolute_difference_as_percent_of_the_mean_size": 21.8, "mean_absolute_difference_in_changes_between_members_as_percent_of_their_mean_size": null}, "HSE06-D3(BJ) against r²SCAN+rVV10": {"on_each_member's_sign": {"agree": 2, "disagree": 0}, "on_each_pair's_order": {"agree": 0, "disagree": 0, "too_close_to_tell": 1}, "mean_difference": 0.055, "mean_absolute_difference_as_percent_of_the_mean_size": 7.6, "mean_absolute_difference_in_changes_between_members_as_percent_of_their_mean_size": null}, "ωB97M-V against r²SCAN+rVV10": {"on_each_member's_sign": {"agree": 2, "disagree": 0}, "on_each_pair's_order": {"agree": 0, "disagree": 0, "too_close_to_tell": 1}, "mean_difference": -0.1, "mean_absolute_difference_as_percent_of_the_mean_size": 11.8, "mean_absolute_difference_in_changes_between_members_as_percent_of_their_mean_size": null}}}, {"quantity": "the energy of the fastest reaction's top on the full layer, from the reactants, in eV", "methods_and_checks": ["Plane-wave PAW DFT on slabs in the DFT code. Learned potentials proposed the structures, r²SCAN+rVV10 converged them, and any other method is a single point on those. Energies have no zero-point terms. Each member has the fastest of its searched reactions, by transition-state theory at 250 °C and 10 Pa, so the sort can change along the series. A product can fall back until its by-product leaves, or until a further step uses it up, which is assumed to take a second. An H atom that splits off an arriving molecule on a metal is assumed not to return. The layer is one packing in a small periodic cell, on an ideal slab, and a missing molecule repeats in every cell. A real layer has a range of gaps, and boundaries and dirt, and can spread aside to make room. A co-reactant can also change it, as by hydrolysing a silane's remaining ligands. So these numbers don't say whether a real film grows. No barrier in a layer has been checked against a measurement. Forty cases on layers were searched again, from another seed and with twice the effort. In r²SCAN+rVV10, 76 bound states moved by 0.06 eV on average (5% of the binding), and three were lower by 0.2 to 0.9 eV. 126 reactions' tops moved by 0.15 eV (13% of their mean distance from the gas's level): 12 were lower by 0.2 to 1.3 eV, and 14 higher by 0.2 to 1.0. So the fastest rate at 250 °C moved over a hundredfold on 17 of 75 faces. Both searches share their potentials and their rules for sites, and can miss the same path. These are calculated steps on ideal slabs, and no forecast of whether or where a film grows, even where the methods agree. A rule that we built on such steps called 22 of 50 published cases of selective deposition rightly (44%), where always saying “no selectivity” gets 25."], "members": [{"member": "AcOH [acetic acid]", "note": "[C₂H₃O₂]* + HfCp(OMe)₃ → OMe* + [C₂H₃O₂]Hf(C₅H₅)(OMe)₂, where the inhibitor's group is in square brackets. Its top is a constrained structure, and no saddle. Somewhere on its path other bonds changed too, or an inhibitor was pushed up.", "r²SCAN+rVV10": 0.54, "rev-vdW-DF2": 0.78, "optB88-vdW": 0.43, "HSE06-D3(BJ)": 0.72, "ωB97M-V": 0.33}, {"member": "Hacac [acetylacetone (enol)]", "note": "[C₅H₇O₂]* + HfCp(OMe)₃ → OMe* + [C₅H₇O₂]Hf(C₅H₅)(OMe)₂, where the inhibitor's group is in square brackets. Its top is a constrained structure, and no saddle.", "r²SCAN+rVV10": 3.4, "rev-vdW-DF2": 3.68, "optB88-vdW": 3.35, "HSE06-D3(BJ)": 3.79, "ωB97M-V": 3.34}], "agreement": {"margin": 0.1, "all methods": {"on_each_member's_sign": {"agree": 2, "disagree": 0}, "on_each_pair's_order": {"agree": 1, "disagree": 0}}, "rev-vdW-DF2 against r²SCAN+rVV10": {"on_each_member's_sign": {"agree": 2, "disagree": 0}, "on_each_pair's_order": {"agree": 1, "disagree": 0}, "mean_difference": 0.26, "mean_absolute_difference_as_percent_of_the_mean_size": 13.2, "mean_absolute_difference_in_changes_between_members_as_percent_of_their_mean_size": 1.4}, "optB88-vdW against r²SCAN+rVV10": {"on_each_member's_sign": {"agree": 2, "disagree": 0}, "on_each_pair's_order": {"agree": 1, "disagree": 0}, "mean_difference": -0.08, "mean_absolute_difference_as_percent_of_the_mean_size": 4.1, "mean_absolute_difference_in_changes_between_members_as_percent_of_their_mean_size": 2.1}, "HSE06-D3(BJ) against r²SCAN+rVV10": {"on_each_member's_sign": {"agree": 2, "disagree": 0}, "on_each_pair's_order": {"agree": 1, "disagree": 0}, "mean_difference": 0.285, "mean_absolute_difference_as_percent_of_the_mean_size": 14.5, "mean_absolute_difference_in_changes_between_members_as_percent_of_their_mean_size": 7.3}, "ωB97M-V against r²SCAN+rVV10": {"on_each_member's_sign": {"agree": 2, "disagree": 0}, "on_each_pair's_order": {"agree": 1, "disagree": 0}, "mean_difference": -0.135, "mean_absolute_difference_as_percent_of_the_mean_size": 6.9, "mean_absolute_difference_in_changes_between_members_as_percent_of_their_mean_size": 5.2}}}, {"quantity": "the whole precursor's adsorption energy on the layer with one molecule missing, in eV", "methods_and_checks": ["Plane-wave PAW DFT on slabs in the DFT code. Learned potentials proposed the structures, r²SCAN+rVV10 converged them, and any other method is a single point on those. Energies have no zero-point terms. Each member has the fastest of its searched reactions, by transition-state theory at 250 °C and 10 Pa, so the sort can change along the series. A product can fall back until its by-product leaves, or until a further step uses it up, which is assumed to take a second. An H atom that splits off an arriving molecule on a metal is assumed not to return. The layer is one packing in a small periodic cell, on an ideal slab, and a missing molecule repeats in every cell. A real layer has a range of gaps, and boundaries and dirt, and can spread aside to make room. A co-reactant can also change it, as by hydrolysing a silane's remaining ligands. So these numbers don't say whether a real film grows. No barrier in a layer has been checked against a measurement. Forty cases on layers were searched again, from another seed and with twice the effort. In r²SCAN+rVV10, 76 bound states moved by 0.06 eV on average (5% of the binding), and three were lower by 0.2 to 0.9 eV. 126 reactions' tops moved by 0.15 eV (13% of their mean distance from the gas's level): 12 were lower by 0.2 to 1.3 eV, and 14 higher by 0.2 to 1.0. So the fastest rate at 250 °C moved over a hundredfold on 17 of 75 faces. Both searches share their potentials and their rules for sites, and can miss the same path. These are calculated steps on ideal slabs, and no forecast of whether or where a film grows, even where the methods agree. A rule that we built on such steps called 22 of 50 published cases of selective deposition rightly (44%), where always saying “no selectivity” gets 25."], "members": [{"member": "AcOH [acetic acid]", "r²SCAN+rVV10": -1.01, "rev-vdW-DF2": -0.86, "optB88-vdW": -1.24, "HSE06-D3(BJ)": -1.01, "ωB97M-V": -1.14}, {"member": "Hacac [acetylacetone (enol)]", "r²SCAN+rVV10": -0.87, "rev-vdW-DF2": -0.68, "optB88-vdW": -0.98, "HSE06-D3(BJ)": -0.71, "ωB97M-V": -0.84}], "agreement": {"margin": 0.1, "all methods": {"on_each_member's_sign": {"agree": 2, "disagree": 0}, "on_each_pair's_order": {"agree": 1, "disagree": 0}}, "rev-vdW-DF2 against r²SCAN+rVV10": {"on_each_member's_sign": {"agree": 2, "disagree": 0}, "on_each_pair's_order": {"agree": 1, "disagree": 0}, "mean_difference": 0.17, "mean_absolute_difference_as_percent_of_the_mean_size": 18.1, "mean_absolute_difference_in_changes_between_members_as_percent_of_their_mean_size": 28.6}, "optB88-vdW against r²SCAN+rVV10": {"on_each_member's_sign": {"agree": 2, "disagree": 0}, "on_each_pair's_order": {"agree": 1, "disagree": 0}, "mean_difference": -0.17, "mean_absolute_difference_as_percent_of_the_mean_size": 18.1, "mean_absolute_difference_in_changes_between_members_as_percent_of_their_mean_size": 85.7}, "HSE06-D3(BJ) against r²SCAN+rVV10": {"on_each_member's_sign": {"agree": 2, "disagree": 0}, "on_each_pair's_order": {"agree": 1, "disagree": 0}, "mean_difference": 0.08, "mean_absolute_difference_as_percent_of_the_mean_size": 8.5, "mean_absolute_difference_in_changes_between_members_as_percent_of_their_mean_size": 114.3}, "ωB97M-V against r²SCAN+rVV10": {"on_each_member's_sign": {"agree": 2, "disagree": 0}, "on_each_pair's_order": {"agree": 1, "disagree": 0}, "mean_difference": -0.05, "mean_absolute_difference_as_percent_of_the_mean_size": 8.5, "mean_absolute_difference_in_changes_between_members_as_percent_of_their_mean_size": 114.3}}}, {"quantity": "the energy of the fastest reaction's top on the layer with one molecule missing, from the reactants, in eV", "methods_and_checks": ["Plane-wave PAW DFT on slabs in the DFT code. Learned potentials proposed the structures, r²SCAN+rVV10 converged them, and any other method is a single point on those. Energies have no zero-point terms. Each member has the fastest of its searched reactions, by transition-state theory at 250 °C and 10 Pa, so the sort can change along the series. A product can fall back until its by-product leaves, or until a further step uses it up, which is assumed to take a second. An H atom that splits off an arriving molecule on a metal is assumed not to return. The layer is one packing in a small periodic cell, on an ideal slab, and a missing molecule repeats in every cell. A real layer has a range of gaps, and boundaries and dirt, and can spread aside to make room. A co-reactant can also change it, as by hydrolysing a silane's remaining ligands. So these numbers don't say whether a real film grows. No barrier in a layer has been checked against a measurement. Forty cases on layers were searched again, from another seed and with twice the effort. In r²SCAN+rVV10, 76 bound states moved by 0.06 eV on average (5% of the binding), and three were lower by 0.2 to 0.9 eV. 126 reactions' tops moved by 0.15 eV (13% of their mean distance from the gas's level): 12 were lower by 0.2 to 1.3 eV, and 14 higher by 0.2 to 1.0. So the fastest rate at 250 °C moved over a hundredfold on 17 of 75 faces. Both searches share their potentials and their rules for sites, and can miss the same path. These are calculated steps on ideal slabs, and no forecast of whether or where a film grows, even where the methods agree. A rule that we built on such steps called 22 of 50 published cases of selective deposition rightly (44%), where always saying “no selectivity” gets 25."], "members": [{"member": "AcOH [acetic acid]", "note": "N–H* + HfCp(OMe)₃ → N–Hf(C₅H₅)(OMe)₂* + MeOH.", "r²SCAN+rVV10": -0.15, "rev-vdW-DF2": 0.23, "optB88-vdW": -0.18, "HSE06-D3(BJ)": 0.03, "ωB97M-V": -0.22}, {"member": "Hacac [acetylacetone (enol)]", "note": "N–H* + HfCp(OMe)₃ → N–Hf(C₅H₅)(OMe)₂* + MeOH.", "r²SCAN+rVV10": 0.92, "rev-vdW-DF2": 1.16, "optB88-vdW": 0.76, "HSE06-D3(BJ)": 1.11, "ωB97M-V": 0.81}], "agreement": {"margin": 0.1, "all methods": {"on_each_member's_sign": {"agree": 1, "disagree": 1}, "on_each_pair's_order": {"agree": 1, "disagree": 0}}, "rev-vdW-DF2 against r²SCAN+rVV10": {"on_each_member's_sign": {"agree": 1, "disagree": 1}, "on_each_pair's_order": {"agree": 1, "disagree": 0}, "mean_difference": 0.31, "mean_absolute_difference_as_percent_of_the_mean_size": 57.9, "mean_absolute_difference_in_changes_between_members_as_percent_of_their_mean_size": 13.1}, "optB88-vdW against r²SCAN+rVV10": {"on_each_member's_sign": {"agree": 2, "disagree": 0}, "on_each_pair's_order": {"agree": 1, "disagree": 0}, "mean_difference": -0.095, "mean_absolute_difference_as_percent_of_the_mean_size": 17.8, "mean_absolute_difference_in_changes_between_members_as_percent_of_their_mean_size": 12.1}, "HSE06-D3(BJ) against r²SCAN+rVV10": {"on_each_member's_sign": {"agree": 1, "disagree": 0, "too_close_to_tell": 1}, "on_each_pair's_order": {"agree": 1, "disagree": 0}, "mean_difference": 0.185, "mean_absolute_difference_as_percent_of_the_mean_size": 34.6, "mean_absolute_difference_in_changes_between_members_as_percent_of_their_mean_size": 0.9}, "ωB97M-V against r²SCAN+rVV10": {"on_each_member's_sign": {"agree": 2, "disagree": 0}, "on_each_pair's_order": {"agree": 1, "disagree": 0}, "mean_difference": -0.09, "mean_absolute_difference_as_percent_of_the_mean_size": 16.8, "mean_absolute_difference_in_changes_between_members_as_percent_of_their_mean_size": 3.7}}}]}